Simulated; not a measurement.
{"formula": "SbS24Cl3", "space_group": "R3m", "property": "orbital make-up of the electronic states", "method": {"name": "r²SCAN+rVV10, with Löwdin's projections of the states", "program": "our DFT code", "known_error": "In our tests on 61 crystals, our DFT code and VASP agreed within 0.05 eV on a centre and 1 point on a share nine times in ten, but another choice of orbitals often changes a share by 10 to 60% of itself, and typically moves a centre by 0.1 eV, or by 0.3 for an early metal's d and 0.7 for a metal's p."}, "notes": ["Our DFT code projects the states on free atoms' orbitals, made orthogonal by Löwdin's method, and our own script averages over energy, so counts and shares are approximate.", "A shell's centre is the mean energy of the middle 80% of its filled states, over all its element's atoms, and its marks are the means around their 10% and 90% points. Its count includes its share of the bonds, so a formally empty shell has one too.", "Energies are from the valence-band top, and states are counted down to −17 eV. A shell may have gaps between its marks, so its centre is a mean and needn't be a level. Weight in a distant band can pull a mark far out, and the centre too.", "The shares of the highest filled and the lowest empty state are means over any states that are degenerate with them. Those within 0.3 eV can differ, since a flatter band nearby can outweigh that state.", "The rest of the states lies in shells that aren't named, such as most elements' outer s, or in no orbital, as between the atoms.", "These states are calculated without spin–orbit coupling, which would split Sb 5p.", "The remaining notes are on the crystal's structure and ground state.", "In a crystal of molecules, the gap in r²SCAN+rVV10 was typically 35 to 45% narrower than by G₀W₀ in our tests."], "structure": {"cell": {"a": 24.234, "c": 4.326}, "sites": [["Sb", "3a", 0, 0, 0.0284], ["S", "9b", 0.0889, 0.9111, 0.1224], ["S", "9b", 0.2022, 0.7978, 0.2047], ["S", "18c", 0.0346, 0.2074, 0.3597], ["S", "18c", 0.042, 0.4245, 0.8316], ["S", "18c", 0.1156, 0.3664, 0.4225], ["Cl", "9b", 0.285, 0.715, 0.4047]], "relaxed_in": "r²SCAN+rVV10", "starting_structure": "a guess, made by putting other elements into another crystal's structure, and relaxing or resizing it with learned potentials"}, "values": {"filled_shells": {"Sb 5s": {"electrons_per_atom": 1.8, "centre_eV": -8.26, "lower_mark_eV": -14.6, "upper_mark_eV": -1.8}, "Sb 5p": {"electrons_per_atom": 2.1, "centre_eV": null, "lower_mark_eV": null, "upper_mark_eV": -2.1}, "S 3p": {"electrons_per_atom": 4.1, "centre_eV": null, "lower_mark_eV": null, "upper_mark_eV": -0.7}, "Cl 3p": {"electrons_per_atom": 5.4, "centre_eV": -3.05, "lower_mark_eV": -5.2, "upper_mark_eV": -2.0}}, "shares_within_0.3_eV_of_the_valence_band_top_percent": {"S 3p": 90, "the rest": 10}, "shares_within_0.3_eV_of_the_conduction_band_bottom_percent": {"S 3p": 69, "Sb 5p": 5, "Cl 3p": 2, "the rest": 24}, "shares_of_the_highest_filled_state_percent": {"S 3p": 90, "the rest": 10}, "shares_of_the_lowest_empty_state_percent": {"S 3p": 69, "Sb 5p": 5, "Cl 3p": 2, "the rest": 25}}, "ground_state": {"method": "r²SCAN+rVV10", "program": "our DFT code", "energy_above_hull_meV_per_atom": 5, "magnetic_order": "none"}, "notes_on_the_results": {"notes": ["Part of Sb 5p lies far down, among the s bands, which pull its lower mark down to −15.5 eV, and can pull its centre too, which comes out at −5.34 eV, so neither is given as a value.", "Part of S 3p lies far down, among the s bands, which pull its lower mark down to −9.2 eV, and can pull its centre too, which comes out at −3.33 eV, so neither is given as a value."]}, "run_times": {"this_property": ["Our DFT code, r²SCAN+rVV10 single point with density of states (28 atoms, 6×6×6 k-mesh, 13×13×13 k-mesh for the density of states): 3.4 min on 16 vCPUs (AMD EPYC)."]}}